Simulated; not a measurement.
{"formula": "MnNi3Al4", "space_group": "P4/mmm", "property": "magnetic ground state among collinear orders", "method": {"name": "r²SCAN", "program": "dft", "known_error": "On metals of V to Ni other than oxides and halides in our tests, it told rightly whether a magnet has a net moment or is an antiferromagnet in 82 of 96, made strong magnets' net moments 14% too large on average, and gave moments to 13 of 22 that have no magnetic order. Its competing phases and elements may have used any of our builds. Put on one zero, their energies agreed within 0.13 meV per atom in nine of ten, but about one magnetic run in fifty ended in another state."}, "notes": ["The moments are spins alone, and a site's is that within a sphere whose radius is about 0.4 of its atom's shortest bond.", "A label such as Al1 counts that element's sites, in the structure's order.", "Plain r²SCAN's moments in the antiferromagnetic metals that we tested were about right where the measured ones are large, but 1 to 2 μB too high where those are about 2 μB or less. Plain r²SCAN also gives moments, small or large, to many metals that have no magnetic order."], "caution": "Some of these results are doubtful; see the notes after them.", "values": {"magnetic_order": "antiferromagnetic", "kind_of_order_is_decided_in_this_method": false, "net_moment_μB_per_formula_unit": 0.0, "site_moments_μB": {"Mn": [3.08, -3.08], "Al1": [0.06, -0.06]}, "list_of_orders": [{"order": "spins opposed in none of the Mn–Mn pairs at 2.83 Å and half at 12.22 Å", "energy_meV_per_magnetic_atom": -5.3}, {"order": "the ground state's order (spins opposed in none of the Mn–Mn pairs at 2.83 Å and all at 12.22 Å)", "energy_meV_per_magnetic_atom": -3.8}, {"order": "parallel spins", "energy_meV_per_magnetic_atom": 0}, {"order": "spins opposed in 1/4 of the Mn–Mn pairs at 2.83 Å and none at 12.22 Å", "energy_meV_per_magnetic_atom": 51}, {"order": "spins opposed in all of the Mn–Mn pairs at 2.83 Å and all at 12.22 Å", "energy_meV_per_magnetic_atom": 161}]}, "structure": {"cell": {"a": 2.836, "c": 12.178}, "sites": [["Mn", "1a", 0, 0, 0], ["Ni", "1b", 0, 0, 0.5], ["Ni", "2g", 0, 0, 0.2621], ["Al", "2h", 0.5, 0.5, 0.1419], ["Al", "2h", 0.5, 0.5, 0.381]], "relaxed_in": "r²SCAN", "starting_structure": "a guess, made by putting other elements into another crystal's structure, and relaxing or resizing it with learned potentials"}, "ground_state": {"method": "r²SCAN", "program": "dft", "energy_above_hull_meV_per_atom": 7}, "notes_on_the_results": {"notes": ["By their coarse meshes of k-points, the list's energies can be several meV off.", "The magnetic order is undecided, since the lowest states are too close to rank with confidence. One of them has a net moment of 2.9 μB per formula unit, and the values are for another. Spins are parallel out to 12.03 Å, and opposed in all of the Mn–Mn pairs at 12.18 Å and in all at 12.50 Å. The spins form alternating (001) layers, 12.2 Å apart.", "This is the lowest state found from ten collinear starts. The list's distances and energies, per Mn, are from rougher runs with fewer k-points, on the structure relaxed from parallel spins. With the two compared states relaxed and with the full k-points, this state lies 3.0 meV per Mn below parallel spins. The order that is lowest in the list ends 2.4 meV per Mn above this one. The list leaves out further states, from +52 up."]}}